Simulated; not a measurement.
{"film": "amorphous InGaZnO₄ of low density (5.53 g/cm³)", "defect": "an oxygen vacancy", "series": "Oxygen vacancies in amorphous InGaZnO₄ of low density (5.53 g/cm³), from site to site", "method": "Plane-wave PAW DFT in our DFT code, at the one k-point (¼, ¼, ¼) and at the film's own fixed lattice. r²SCAN found the structures, with the middle of a smooth cutoff at 330 eV in the searches and then at 540 eV. HSE06, DD-PBE0 and HISS are single points at those structures, at 510 eV. DD-PBE0 has 1/ε∞ = 0.292 of exact exchange, by the film's calculated ε∞, and HISS is a double range-separated hybrid. An even number of electrons was relaxed without spin, and then tested for a lower magnetic state in r²SCAN, but in the hybrids only at saddles with a narrow gap. \"HSE06, relaxed\" is no single point, but has each structure converged again in HSE06. At each charge DFT relaxed starting structures about the site, and for a full shell that stayed there a learned potential proposed more. The lowest form at the site was taken, which needn't be the lowest in the cell. Where hops were searched, it then settled, step by step, into any lower minimum that it reaches with its electrons kept, either over less than 0.2 eV or, if that minimum is no hop away, by a way no higher than its lowest hop. Values are for the settled form unless they say otherwise. A vacancy lies at that O site of the perfect film which is left over when all O are matched to those by the least movement, so it can move while trapped electrons stay on some of the same metals. An ionised one often settles at another site, and its main level then includes that move. Annealing, which wasn't done, would let an ionised one find lower sites and the glass close up further about it, and so raise its levels. A hop moves an O or H by over 1.5 Å to another site, or changes what an H is bonded to. It keeps any trapped electrons at every minimum and saddle on its way, and in r²SCAN has a barrier back of at least 0.15 eV. Its barrier is r²SCAN's highest saddle over the start, with no zero-point energy or correction for images. Where it has several, those within 0.1 eV of that one were tested too, and some lower ones, as where its prefactor is large. Its rate adds the waiting time over any of them that lengthens the wait by a quarter or more in some method. An untested one may still be the slowest. A rate is along that one way, and counts no time in any minimum but the start. A hop's end may fall further. A single hop may be undone, so these aren't the activation energies of diffusion. Climbing-image nudged elastic bands (NEBs) ran towards the likeliest neighbouring minima. A saddle was sought at each hump, and any that converged was relaxed down both sides, until saddles, or NEBs with no hump, joined the two ends, or a few rounds had run. The lowest hops found are given, with each sort of end in turn. Rates are from harmonic transition-state theory with quantum modes and no thermal expansion, times Skodje and Truhlar's tunnelling factor for a parabolic barrier. A prefactor is one saddle's rate divided by exp(−barrier/kT), so it includes the zero-point energy, which the barrier leaves out. Every method's rate has r²SCAN's prefactor, in which any other mode within 15 cm⁻¹ of zero counts as 15. The modes are the whole cell's, at the lower cutoff. Structures and charges are r²SCAN's. In, Ga and Zn count as bonded to O within 2.65, 2.35 and 2.5 Å, and to H within 2.45, 2.2 and 2.25. A bond to O is broken or made if it passes that by 0.15 Å on both sides. Coordinates are in Å from the O, the vacant site, the H or the middle of two H.", "film's_making": "The film is modelled by 8 cubic, periodic and stoichiometric cells of 168 atoms, with no surface and no hydrogen of their own. A learned potential cooled each from a melt, at 10 K/ps from 1,900 to 700 K, in a swollen box that it then released, which left it less dense, with wider voids. r²SCAN relaxed the cells to zero pressure, though a cube keeps a shear stress of about 1 GPa, and aged them: it put a vacancy (neutral, and +2) or a proton at each O, or a hydride beside each metal atom, relaxed, undid that and relaxed again, and kept any form that was over 0.04 eV lower with no O–O or metal–metal bond. A wider search can still find lower ones. A sputtered or ALD film isn't made so, and its structure may differ.", "known_errors": "At 34 sites r²SCAN's search was repeated with twice the effort and another seed. Of their 50 lowest barriers, 37 stayed within 0.05 eV. The rest moved by a median of 24%, and three several-fold, mostly as the defect began in another form. At the full cutoff and with opposite finite differences, 12 hops' r²SCAN prefactors moved by 0.08 of a decade (root mean square; 20%), but the harmonic approximation itself wasn't tested. Converged again in cells eight times as large, in r²SCAN at the lower cutoff, 61 barriers moved by 0.10 eV (root mean square; 12% of their mean), and most where the defect rearranges the film widely. Nine more had saddles whose filled level lay over r²SCAN's conduction edge or within 0.3 eV of it, and at least four of those ionised. Even with their electrons kept at the defect, the nine fell by 25% on average (17% in HSE06 at those structures), and two by over 75%. At the same structures, 31 r²SCAN barriers differed in VASP by 0.05 eV (root mean square; 6%). Against the RPA at the same structures, 36 barriers of defects with H were on average 12% lower in r²SCAN, and 7 to 8% in HSE06 and DD-PBE0, while HISS's scattered by 12%. For 24 of bare vacancies, the root mean square difference was 5% in HSE06 and DD-PBE0, 10% in r²SCAN and 14% in HISS. ", "lab_check": "We found no measured barrier or rate that is known to be this defect's, so these values are unchecked. Models of films' anneals and transistors' drift that were built on like calculations have missed their tests against measurements.", "cell": {"atoms": "In24 Ga24 Zn24 O96", "side_Å": 13.13, "film's_density_g/cm³": 5.53}, "site": "cell 3, site 129 (Ga2Zn3), an O that was chosen at random, apart from its cell's others", "charges": [{"charge": "+2", "start": {"vacant_O_site_in_the_perfect_film": {"its_metals_(and_how_many_O_each_has)": "Ga at 1.86 Å (4 O), Zn at 2.02 Å (4 O), Ga at 2.14 Å (5 O), Zn at 2.15 Å (4 O), Zn at 2.35 Å (5 O)", "Bader_charge_e": -1.35, "electron's_potential_energy_over_the_mean_at_O_eV": 0.06}}, "search": "11 relaxations at neighbouring places, 16 NEBs and 12 saddles", "hops": [{"hop": "the vacancy moves", "saddles_on_the_way": 2, "at_the_highest": "a rearrangement on the way", "film's_change": {"furthest_move": "O by 1.53 Å", "move_over_0.5_Å": "8 O, 2 In, 1 Ga and 2 Zn", "bonds_broken": "3 In–O, 2 Ga–O and 3 Zn–O", "bonds_made": "4 In–O, 2 Ga–O and 4 Zn–O"}, "saddle": {"its_unstable_mode_moves_most": "O", "moving_O's_metals": "Zn at 1.91 Å (5 O), Zn at 1.93 Å (3 O), In at 2.02 Å (5 O)", "atoms_within_3.5_Å_of_the_moving_O_xyz": "O 0.00 0.00 0.00; Zn -1.15 1.41 -0.57; Zn -0.78 -1.51 -0.92; In 1.21 0.56 1.51; O -1.79 -0.33 -2.00; O 0.38 2.75 -0.57; Zn 1.77 1.75 -1.45; O -0.02 -2.97 -0.14; O 2.65 -1.01 1.15; O 2.67 1.67 0.28; O -2.59 1.99 0.52; In 2.03 -2.78 0.16; O -1.40 0.92 3.04", "imaginary_wavenumber_cm⁻¹": 62}, "end": {"metals_about_the_emptied_site": "In2Zn2"}, "end_over_the_start_eV": {"r²SCAN": 0.08, "HSE06": 0.19, "DD-PBE0": 0.19, "HISS": 0.26, "HSE06, relaxed": 0.18}, "barrier_eV": {"r²SCAN": 0.76, "HSE06": 0.81, "DD-PBE0": 0.81, "HISS": 0.84, "HSE06, relaxed": 0.8}, "barrier's_range_across_methods": {"eV": 0.09, "percent_of_their_mean": 11}, "zero-point_change_eV": -0.02, "rates": {"100 °C": {"prefactor_THz": 7.2, "log10_of_the_rate_per_second": {"r²SCAN": 2.7, "HSE06": 1.9, "DD-PBE0": 1.9, "HISS": 1.5, "HSE06, relaxed": 2.0}, "range_in_decades": 1.2}, "250 °C": {"prefactor_THz": 7.1, "log10_of_the_rate_per_second": {"r²SCAN": 5.6, "HSE06": 5.1, "DD-PBE0": 5.0, "HISS": 4.7, "HSE06, relaxed": 5.1}, "range_in_decades": 0.8}, "400 °C": {"prefactor_THz": 7.1, "log10_of_the_rate_per_second": {"r²SCAN": 7.2, "HSE06": 6.8, "DD-PBE0": 6.8, "HISS": 6.6, "HSE06, relaxed": 6.8}, "range_in_decades": 0.6}}}, {"hop": "the vacancy moves", "saddles_on_the_way": 2, "film's_change": {"furthest_move": "O by 1.86 Å", "move_over_0.5_Å": "9 O, 3 Zn, 1 In and 2 Ga", "bonds_broken": "3 In–O, 2 Ga–O and 4 Zn–O", "bonds_made": "6 Zn–O"}, "saddle": {"its_unstable_mode_moves_most": "O", "moving_O's_metals": "Ga at 1.78 Å (4 O), Ga at 1.79 Å (4 O), Zn at 2.47 Å (4 O)", "atoms_within_3.5_Å_of_the_moving_O_xyz": "O 0.00 0.00 0.00; Ga -1.35 1.16 -0.04; Ga 1.76 -0.26 -0.17; Zn -0.88 -0.96 2.10; O -2.08 0.43 1.53; O -0.56 -2.74 -0.37; O 1.85 -1.65 -1.44; O 2.50 1.48 -0.10; O 2.26 -1.39 1.22; In -0.11 -1.98 -2.26; O -2.48 1.24 -1.51; Zn 1.77 2.28 1.50; O -1.41 2.98 0.15", "imaginary_wavenumber_cm⁻¹": 127}, "end": {"metals_about_the_emptied_site": "InGa2"}, "end_over_the_start_eV": {"r²SCAN": 0.64, "HSE06": 0.4, "DD-PBE0": 0.3, "HISS": 0.04, "HSE06, relaxed": 0.41}, "barrier_eV": {"r²SCAN": 0.86, "HSE06": 0.65, "DD-PBE0": 0.56, "HISS": 0.27, "HSE06, relaxed": 0.66}, "barrier's_range_across_methods": {"eV": 0.59, "percent_of_their_mean": 98}, "zero-point_change_eV": 0.11, "rates": {"100 °C": {"prefactor_THz": 0.69, "log10_of_the_rate_per_second": {"r²SCAN": 0.3, "HSE06": 3.1, "DD-PBE0": 4.3, "HISS": 8.2, "HSE06, relaxed": 2.9}, "range_in_decades": 7.9}, "250 °C": {"prefactor_THz": 1.3, "log10_of_the_rate_per_second": {"r²SCAN": 3.9, "HSE06": 5.9, "DD-PBE0": 6.8, "HISS": 9.5, "HSE06, relaxed": 5.8}, "range_in_decades": 5.7}, "400 °C": {"prefactor_THz": 1.8, "log10_of_the_rate_per_second": {"r²SCAN": 5.8, "HSE06": 7.4, "DD-PBE0": 8.1, "HISS": 10.2, "HSE06, relaxed": 7.3}, "range_in_decades": 4.4}}}, {"hop": "the vacancy moves", "saddles_on_the_way": 2, "at_the_highest": "a rearrangement on the way", "film's_change": {"furthest_move": "O by 1.85 Å", "move_over_0.5_Å": "8 O, 2 Ga, 5 Zn and 1 In", "bonds_broken": "1 In–O, 3 Ga–O and 5 Zn–O", "bonds_made": "2 In–O, 1 Ga–O and 5 Zn–O"}, "saddle": {"its_unstable_mode_moves_most": "Ga", "moving_O's_metals": "Zn at 1.97 Å (3 O), Zn at 2.05 Å (4 O), In at 2.30 Å (6 O)", "atoms_within_3.5_Å_of_the_moving_O_xyz": "O 0.00 0.00 0.00; Zn 1.68 0.99 -0.31; Zn -1.86 0.19 0.85; In 0.60 -0.32 2.19; Ga -1.61 -0.29 -1.88; Ga 1.17 -1.46 -1.75; O -2.45 -1.24 -0.50; O -1.27 -1.28 2.14; O 2.23 0.99 1.50; O -1.99 1.48 -1.44; O 2.17 0.11 -1.95; O -0.29 -1.17 -2.78; Zn -1.57 -2.57 0.57; O 1.72 -2.73 -0.58; O 0.13 1.49 3.11", "imaginary_wavenumber_cm⁻¹": 141}, "end": {"metals_about_the_emptied_site": "InZn3"}, "end_over_the_start_eV": {"r²SCAN": 0.04, "HSE06": 0.02, "DD-PBE0": -0.04, "HISS": -0.22, "HSE06, relaxed": 0.01}, "barrier_eV": {"r²SCAN": 1.01, "HSE06": 0.99, "DD-PBE0": 0.96, "HISS": 0.89, "HSE06, relaxed": 1.0}, "barrier's_range_across_methods": {"eV": 0.13, "percent_of_their_mean": 13}, "zero-point_change_eV": 0.0, "rates": {"100 °C": {"prefactor_THz": 7.3, "log10_of_the_rate_per_second": {"r²SCAN": -0.8, "HSE06": -0.5, "DD-PBE0": -0.2, "HISS": 0.9, "HSE06, relaxed": -0.6}, "range_in_decades": 1.7}, "250 °C": {"prefactor_THz": 8.4, "log10_of_the_rate_per_second": {"r²SCAN": 3.2, "HSE06": 3.4, "DD-PBE0": 3.6, "HISS": 4.4, "HSE06, relaxed": 3.3}, "range_in_decades": 1.2}, "400 °C": {"prefactor_THz": 8.9, "log10_of_the_rate_per_second": {"r²SCAN": 5.4, "HSE06": 5.5, "DD-PBE0": 5.7, "HISS": 6.3, "HSE06, relaxed": 5.5}, "range_in_decades": 1.0}}}]}, {"charge": "0", "start": {"vacant_O_site_in_the_perfect_film": {"its_metals_(and_how_many_O_each_has)": "Ga at 1.86 Å (4 O), Zn at 2.02 Å (4 O), Ga at 2.14 Å (5 O), Zn at 2.15 Å (4 O), Zn at 2.35 Å (5 O)", "Bader_charge_e": -1.35, "electron's_potential_energy_over_the_mean_at_O_eV": 0.06}, "trapped_electrons": {"of_the_highest_filled_level": "Zn with 2 O has 18% (and gains 0.67 e), Ga with 3 O has 12% (and gains 0.52 e)", "closest_of_those_metals": "Zn–Ga at 2.34 Å, against 2.76 in the perfect film"}}, "search": "12 relaxations at neighbouring places, 18 NEBs and 22 saddles", "ionising": "It can give electrons to the conduction band. In r²SCAN the lowest such way found has its top 0.42 eV over the start. That is only an upper bound, and has no rate, since the band lies well over its true edge at this k-point.", "hops": "None with a converged saddle and its electrons trapped all the way was found within about 3.5 eV, which doesn't show that there is none."}], "note_on_the_runs": "A run of rough relaxations has up to four, with the time of all and the steps of the longest.", "run_times": ["rough r²SCAN relaxations of a search, in our DFT code, 6 runs (167 atoms): 289 to 438 s each on 8 vCPUs (AMD EPYC).", "rough r²SCAN bands, with their saddles and descents, in our DFT code, 34 runs (167 atoms): 121 to 1,838 s each on 8 vCPUs (AMD EPYC).", "r²SCAN saddle search and single point, in our DFT code, 4 runs (167 atoms): 253 to 418 s each on 8 vCPUs (AMD EPYC).", "single points in HSE06, DD-PBE0, HISS, with the search for lower states, in our DFT code, 6 runs (167 atoms): 38 to 49 s each on one H200.", "HSE06 saddle search and single point, in our DFT code, 3 runs (167 atoms): 28 to 37 s each on one H200.", "r²SCAN relaxation and single point, in our DFT code, 3 runs (167 atoms): 186 to 254 s each on 8 vCPUs (AMD EPYC).", "HSE06 relaxation and single point, in our DFT code, 3 runs (167 atoms): 25 to 31 s each on one H200.", "the whole cell's rough r²SCAN force constants, by finite differences, in our DFT code, 4 runs (167 atoms): 161 to 218 s each on one H200.", "the whole cell's rough r²SCAN force constants, by finite differences, in our DFT code (167 atoms): 227 s on one H100.", "single points in r²SCAN, HSE06, DD-PBE0, HISS, with the search for lower states, in our DFT code, 2 runs (167 atoms): 40 to 52 s each on one H100."]}